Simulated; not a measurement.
{"material": "Cmcm Ta₃N₅(001) on Pbca ZnAs(001)", "family": "junctions of semiconductors and insulators", "design": {"substrate": "ZnAs", "film": "Ta3N5", "fit": 1}, "method": "One abrupt interface between two stoichiometric slabs in vacuum, at 0 K, with the film strained to the substrate. Indices are on the axes of each space group's standard setting. Each crystal was relaxed beforehand in r²SCAN+rVV10 in VASP. The learned potential PET-MAD ranked its faces and endings, and with D3 chose the arrangement, and but for magnetic metals and some other magnets set the film's thinning and inner displacements and each slab's far face, which DFT holds as they are. r²SCAN+rVV10 in our DFT code (PAW, 480 eV, dipole correction) relaxed up to 6 Å on each side of the interface, and the same atoms of each slab alone, for up to three pairs of endings. The values are those of the pair with the highest work of separation less the cost of its two cuts, which is the potential's less what the bare slabs gain in DFT. Band edges are those of the unstrained bulk crystals in HSE06, plus any spin–orbit shift, lined up by the atoms' potentials in each slab's middle, and followed to the interface along any field there. The spin–orbit shifts of ZnAs and Ta₃N₅ are from r²SCAN in VASP.", "check_against_measurements": {"summary": "The valence offsets were compared with published measurements on 103 pairs, whatever face was measured, and the conduction offsets on 40, many of them derived from measured gaps. They were 0.91 and 0.93 eV off (root mean square). Half of the valence offsets were within 0.38 eV, but 19 missed by over 1 eV, and the worst by 3.9 eV. Sorted afterwards, those with a face that is said to be made neutral by a partly filled plane, or with a warning of a field, did no better than predicting no change, and those with a gap of over 6 eV were about 1.2 eV off. The work and the dipole are unchecked. About a fifth of the library was added after this comparison: most of its magnets, ordered alloys and semimetals, every crystal of over 24 atoms, and those with Pr, Nd or a noble gas.", "properties": {"valence offset": {"bar": "missed, with a mean error in a change of 0.92 eV, against a bar of 0.35 and 1.76 for predicting no change", "least_change_taken_as_resolved": "0.95 eV"}, "conduction offset": {"bar": "missed, with a mean error in a change of 0.70 eV, against a bar of 0.35 and 1.42 for predicting no change", "least_change_taken_as_resolved": "0.95 eV"}}}, "known_limit": "Our DFT code often warns that a k-mesh, which is shifted off Γ, lacks the crystal's symmetry. For 107 bulk crystals with that warning, the HSE06 gaps were within 0.1 eV of VASP's. Its effect on the slabs is untested.", "warnings": ["Nothing tests how far the two crystals would react in time, or whether this interface could be grown. Other faces, endings or oxygen contents can give very different values."], "caution": "Some of these results are doubtful; see the notes after them.", "substrate": {"formula": "ZnAs", "space_group": "Pbca", "lattice_lengths_A": [5.661, 7.215, 7.531], "face": "(001)", "cells_in_the_ending": 1, "outer_planes_before_relaxing": "Zn₂As₂, Zn₂As₂ at 1.9 Å", "on_the_relaxed_bare_face": "each element's outermost atom lies at a depth of 0.0 Å for As and 0.6 Å for Zn", "hse06_gap_eV": 0.91, "r2scan_rvv10_gap_without_spin_orbit_coupling_eV": 0.78, "spin_orbit_coupling_included": true, "bare_ionisation_energy_eV": 4.85, "bare_electron_affinity_eV": 3.94}, "film": {"formula": "Ta3N5", "space_group": "Cmcm", "lattice_lengths_A": [3.874, 10.24, 10.272], "face": "(001)", "cells_in_the_ending": 1, "outer_planes_before_relaxing": "TaN, N at 0.6 Å, TaN at 2.0 Å", "on_the_relaxed_bare_face": "each element's outermost atom lies at a depth of 0.0 Å for N and 0.3 Å for Ta", "note": "The lattice lengths are the unstrained crystal's, and the bare levels the strained film's.", "hse06_gap_eV": 2.23, "r2scan_rvv10_gap_without_spin_orbit_coupling_eV": 1.58, "spin_orbit_coupling_included": true, "bare_ionisation_energy_eV": 5.49, "bare_electron_affinity_eV": 3.26}, "fit": "4 cells of Ta₃N₅(001) on 2 of ZnAs(001), with [1-10] along [100], in 81.7 Å² and 256 atoms; the film is strained by +3.4% and −0.4% in the plane and −0.9% along its normal", "values": {"valence_offset_eV": -1.62, "conduction_offset_eV": -0.3, "work_of_separation_J_per_m2": 1.3, "shortest_distance_across_A": 1.96, "interface_dipole_eV": -0.97, "alignment": "staggered (type II), with the lower conduction edge in Ta₃N₅ and the higher valence edge in ZnAs"}, "standard_errors": {}, "definitions": {"valence_offset_eV": "The film's valence edge less the substrate's.", "conduction_offset_eV": "The film's conduction edge less the substrate's.", "work_of_separation_J_per_m2": "The energy to part the interface into two relaxed slabs, with the film still strained.", "shortest_distance_across_A": "The shortest distance between an atom of the substrate and one of the film.", "interface_dipole_eV": "How far joining raises the film's levels against the substrate's, from where a common vacuum level puts them."}, "search": ["the learned potential PET-MAD, with D3's dispersion, relaxed 32 placings, and has a work of separation of 1.31 J/m² for this one", "ZnAs ends, before relaxing and in one cell of its face, in Zn₂As₂, Zn₂As₂ at 1.9 Å", "Ta₃N₅ ends, before relaxing and in one cell of its face, in TaN, N at 0.6 Å, TaN at 2.0 Å"], "other_endings": [], "bonding": "shortest distance across 1.96 Å (N–Zn, the film's atom first); contacts within 1.17 times their covalent radii and 0.7 Å of both atoms' shortest: N–Zn 4.9 per nm² at 1.96–2.09 Å, Ta–As 4.9 per nm² at 2.66–2.78 Å", "structure": {"cell_A": [[5.661, 0.0, 0.0], [0.0, 14.43, 0.0], [0.0, 0.0, 60.48]], "symbols": "Zn Zn As As As As Zn Zn Zn Zn As As As As Zn Zn Zn Zn As As As As Zn Zn Zn Zn As As As As Zn Zn Zn Zn As As As As Zn Zn Zn Zn As As As As Zn Zn Zn Zn As As As As Zn Zn Zn Zn As As As As Zn Zn Zn Zn As As As As Zn Zn Zn Zn As As As As Zn Zn Zn Zn As As As As Zn Zn Zn Zn As As As As Zn Zn Ta N N Ta N N N Ta Ta N N Ta N N N Ta Ta N N Ta N N N Ta Ta N N Ta N N N Ta Ta N N Ta N N N Ta Ta N N Ta N N N Ta Ta N N Ta N N N Ta Ta N N Ta N N N Ta Ta N N Ta N N N Ta Ta N N Ta N N N Ta Ta N N Ta N N N Ta Ta N N Ta N N N Ta Ta N N Ta N N N Ta Ta N N Ta N N N Ta Ta N N Ta N N N Ta Ta N N Ta N N N Ta Ta N N Ta N N N Ta Ta N N Ta N N N Ta Ta N N Ta N N N Ta Ta N N Ta N N N Ta", "substrate_atoms": 96, "positions_from_the_learned_potential_A": [[2.89, 6.19, 7.42], [5.59, 2.58, 7.42], [3.6, 4.0, 6.87], [4.89, 0.39, 6.87], [2.08, 3.06, 8.53], [0.74, 6.67, 8.53], [3.31, 1.01, 8.83], [5.17, 4.62, 8.83], [0.28, 0.87, 10.51], [2.55, 4.47, 10.51], [4.86, 3.09, 10.77], [3.63, 6.69, 10.78], [0.78, 4.14, 12.29], [2.05, 0.53, 12.29], [5.44, 6.38, 12.53], [3.05, 2.77, 12.53], [2.61, 6.38, 14.28], [0.22, 2.77, 14.28], [3.61, 4.14, 14.52], [4.88, 0.53, 14.52], [2.05, 3.07, 16.05], [0.78, 6.68, 16.05], [3.05, 0.84, 16.29], [5.44, 4.44, 16.29], [0.22, 0.84, 18.05], [2.61, 4.44, 18.05], [4.88, 3.07, 18.29], [3.61, 6.68, 18.29], [0.78, 4.14, 19.82], [2.05, 0.53, 19.82], [5.44, 6.38, 20.06], [3.05, 2.77, 20.06], [2.61, 6.38, 21.81], [0.22, 2.77, 21.81], [3.61, 4.14, 22.05], [4.88, 0.53, 22.05], [2.06, 3.1, 23.58], [0.74, 6.7, 23.62], [3.04, 0.86, 23.79], [5.43, 4.45, 23.82], [0.2, 0.91, 25.47], [2.6, 4.6, 25.45], [4.97, 3.13, 25.9], [3.49, 6.78, 26.04], [0.94, 4.38, 27.2], [2.04, 0.53, 27.18], [4.94, 6.15, 27.9], [3.12, 2.66, 27.41], [2.89, 13.41, 7.42], [5.59, 9.8, 7.42], [3.6, 11.21, 6.87], [4.89, 7.61, 6.87], [2.08, 10.28, 8.53], [0.74, 13.88, 8.53], [3.31, 8.22, 8.83], [5.17, 11.83, 8.83], [0.28, 8.08, 10.51], [2.55, 11.69, 10.51], [4.86, 10.3, 10.77], [3.63, 13.91, 10.78], [0.78, 11.36, 12.29], [2.05, 7.75, 12.29], [5.44, 13.59, 12.53], [3.05, 9.99, 12.53], [2.61, 13.59, 14.28], [0.22, 9.99, 14.28], [3.61, 11.36, 14.52], [4.88, 7.75, 14.52], [2.05, 10.29, 16.05], [0.78, 13.9, 16.05], [3.05, 8.05, 16.29], [5.44, 11.66, 16.29], [0.22, 8.05, 18.05], [2.61, 11.66, 18.05], [4.88, 10.29, 18.29], [3.61, 13.9, 18.29], [0.78, 11.36, 19.82], [2.05, 7.75, 19.82], [5.44, 13.59, 20.06], [3.05, 9.99, 20.06], [2.61, 13.59, 21.81], [0.22, 9.99, 21.81], [3.61, 11.36, 22.05], [4.88, 7.75, 22.05], [2.04, 10.31, 23.57], [0.79, 13.9, 23.56], [2.99, 8.06, 23.8], [5.47, 11.66, 23.82], [5.63, 8.11, 25.53], [2.71, 11.62, 25.59], [4.78, 10.36, 25.78], [3.65, 13.9, 25.75], [0.74, 11.53, 27.11], [1.72, 7.98, 27.2], [5.52, 13.69, 27.52], [2.33, 10.05, 28.25], [2.28, 4.12, 53.33], [3.53, 2.52, 53.61], [0.61, 3.49, 52.9], [4.73, 2.98, 51.83], [3.32, 4.52, 51.71], [0.42, 3.47, 50.31], [3.5, 2.52, 49.93], [2.18, 4.1, 49.72], [5.21, 3.16, 48.52], [3.91, 4.74, 48.39], [1.32, 3.81, 47.93], [2.82, 4.31, 46.59], [4.16, 2.76, 46.59], [1.32, 3.8, 45.26], [3.91, 4.73, 44.8], [5.22, 3.15, 44.66], [2.16, 4.09, 43.44], [3.48, 2.51, 43.3], [0.4, 3.44, 42.84], [4.56, 2.94, 41.5], [3.22, 4.49, 41.5], [0.4, 3.44, 40.17], [3.48, 2.51, 39.71], [2.17, 4.08, 39.57], [5.21, 3.16, 38.35], [3.91, 4.74, 38.21], [1.32, 3.81, 37.75], [2.82, 4.31, 36.42], [4.16, 2.76, 36.42], [1.32, 3.8, 35.08], [3.91, 4.73, 34.62], [5.22, 3.15, 34.48], [2.16, 4.08, 33.3], [3.47, 2.5, 33.15], [0.39, 3.48, 32.7], [4.61, 2.9, 31.26], [3.28, 4.45, 31.36], [0.47, 3.34, 30.18], [3.42, 2.52, 29.44], [2.08, 4.03, 29.69], [0.86, 7.72, 53.33], [2.12, 6.13, 53.61], [4.85, 7.1, 52.9], [3.32, 6.58, 51.83], [1.91, 8.12, 51.71], [4.66, 7.08, 50.31], [2.09, 6.13, 49.93], [0.76, 7.71, 49.72], [3.8, 6.77, 48.52], [2.49, 8.34, 48.39], [5.56, 7.42, 47.93], [1.41, 7.92, 46.59], [2.75, 6.37, 46.59], [5.56, 7.41, 45.26], [2.49, 8.34, 44.8], [3.8, 6.76, 44.66], [0.75, 7.7, 43.44], [2.06, 6.12, 43.3], [4.65, 7.05, 42.84], [3.14, 6.55, 41.5], [1.8, 8.09, 41.5], [4.65, 7.05, 40.17], [2.06, 6.12, 39.71], [0.75, 7.69, 39.57], [3.8, 6.77, 38.35], [2.49, 8.34, 38.21], [5.56, 7.42, 37.75], [1.41, 7.92, 36.42], [2.75, 6.37, 36.42], [5.56, 7.41, 35.08], [2.49, 8.34, 34.62], [3.8, 6.76, 34.48], [0.8, 7.68, 33.29], [2.1, 6.12, 33.09], [4.71, 7.09, 32.64], [3.32, 6.47, 31.2], [1.99, 8.11, 31.35], [4.82, 6.81, 29.79], [2.07, 6.04, 29.65], [0.88, 7.62, 29.71], [5.11, 11.33, 53.33], [0.7, 9.74, 53.61], [3.44, 10.7, 52.9], [1.9, 10.19, 51.83], [0.49, 11.73, 51.71], [3.25, 10.69, 50.31], [0.67, 9.73, 49.93], [5.01, 11.31, 49.72], [2.38, 10.37, 48.52], [1.08, 11.95, 48.39], [4.15, 11.02, 47.93], [5.65, 11.52, 46.59], [1.33, 9.98, 46.59], [4.15, 11.02, 45.26], [1.08, 11.95, 44.8], [2.39, 10.37, 44.66], [4.99, 11.31, 43.44], [0.65, 9.73, 43.3], [3.23, 10.66, 42.84], [1.73, 10.16, 41.5], [0.39, 11.7, 41.5], [3.23, 10.66, 40.17], [0.65, 9.73, 39.71], [5.0, 11.3, 39.57], [2.38, 10.37, 38.35], [1.08, 11.95, 38.21], [4.15, 11.02, 37.75], [5.65, 11.52, 36.42], [1.33, 9.98, 36.42], [4.15, 11.02, 35.08], [1.08, 11.95, 34.62], [2.39, 10.37, 34.48], [5.01, 11.33, 33.29], [0.69, 9.74, 33.06], [3.25, 10.71, 32.65], [1.81, 10.14, 31.27], [0.37, 11.73, 31.26], [3.31, 10.64, 29.85], [0.58, 9.64, 29.65], [5.07, 11.3, 29.57], [3.7, 0.51, 53.33], [4.95, 13.35, 53.61], [2.02, 14.31, 52.9], [0.49, 13.8, 51.83], [4.74, 0.91, 51.71], [1.83, 14.29, 50.31], [4.92, 13.34, 49.93], [3.6, 0.49, 49.72], [0.97, 13.98, 48.52], [5.32, 1.13, 48.39], [2.73, 0.2, 47.93], [4.24, 0.7, 46.59], [5.58, 13.58, 46.59], [2.73, 0.19, 45.26], [5.32, 1.13, 44.8], [0.97, 13.97, 44.66], [3.58, 0.48, 43.44], [4.89, 13.34, 43.3], [1.82, 14.26, 42.84], [0.31, 13.76, 41.5], [4.63, 0.88, 41.5], [1.82, 14.27, 40.17], [4.89, 13.33, 39.71], [3.58, 0.48, 39.57], [0.97, 13.98, 38.35], [5.32, 1.13, 38.21], [2.73, 0.2, 37.75], [4.24, 0.7, 36.42], [5.58, 13.58, 36.42], [2.73, 0.19, 35.08], [5.32, 1.13, 34.62], [0.97, 13.97, 34.48], [3.56, 0.5, 33.29], [4.9, 13.33, 33.12], [1.78, 14.32, 32.69], [0.32, 13.8, 31.26], [4.56, 0.86, 31.29], [1.87, 14.23, 30.18], [4.82, 13.38, 29.39], [3.44, 0.45, 29.57]], "relaxed_positions_A": [[2.89, 6.19, 7.42], [5.59, 2.58, 7.42], [3.6, 4.0, 6.87], [4.89, 0.39, 6.87], [2.08, 3.06, 8.53], [0.74, 6.67, 8.53], [3.31, 1.01, 8.83], [5.17, 4.62, 8.83], [0.28, 0.87, 10.51], [2.55, 4.47, 10.51], [4.86, 3.09, 10.77], [3.63, 6.69, 10.78], [0.78, 4.14, 12.29], [2.05, 0.53, 12.29], [5.44, 6.38, 12.53], [3.05, 2.77, 12.53], [2.61, 6.38, 14.28], [0.22, 2.77, 14.28], [3.61, 4.14, 14.52], [4.88, 0.53, 14.52], [2.05, 3.07, 16.05], [0.78, 6.68, 16.05], [3.05, 0.84, 16.29], [5.44, 4.44, 16.29], [0.22, 0.84, 18.05], [2.61, 4.44, 18.05], [4.88, 3.07, 18.29], [3.61, 6.68, 18.29], [0.78, 4.14, 19.82], [2.05, 0.53, 19.82], [5.44, 6.38, 20.06], [3.05, 2.77, 20.06], [2.61, 6.38, 21.81], [0.22, 2.77, 21.81], [3.61, 4.14, 22.05], [4.88, 0.53, 22.05], [2.06, 3.07, 23.57], [0.74, 6.69, 23.63], [3.05, 0.84, 23.8], [5.43, 4.45, 23.84], [0.18, 0.9, 25.47], [2.62, 4.57, 25.44], [4.97, 3.13, 25.92], [3.47, 6.77, 26.06], [0.96, 4.39, 27.19], [2.03, 0.57, 27.19], [4.97, 6.17, 27.89], [3.09, 2.71, 27.41], [2.89, 13.41, 7.42], [5.59, 9.8, 7.42], [3.6, 11.21, 6.87], [4.89, 7.61, 6.87], [2.08, 10.28, 8.53], [0.74, 13.88, 8.53], [3.31, 8.22, 8.83], [5.17, 11.83, 8.83], [0.28, 8.08, 10.51], [2.55, 11.69, 10.51], [4.86, 10.3, 10.77], [3.63, 13.91, 10.78], [0.78, 11.36, 12.29], [2.05, 7.75, 12.29], [5.44, 13.59, 12.53], [3.05, 9.99, 12.53], [2.61, 13.59, 14.28], [0.22, 9.99, 14.28], [3.61, 11.36, 14.52], [4.88, 7.75, 14.52], [2.05, 10.29, 16.05], [0.78, 13.9, 16.05], [3.05, 8.05, 16.29], [5.44, 11.66, 16.29], [0.22, 8.05, 18.05], [2.61, 11.66, 18.05], [4.88, 10.29, 18.29], [3.61, 13.9, 18.29], [0.78, 11.36, 19.82], [2.05, 7.75, 19.82], [5.44, 13.59, 20.06], [3.05, 9.99, 20.06], [2.61, 13.59, 21.81], [0.22, 9.99, 21.81], [3.61, 11.36, 22.05], [4.88, 7.75, 22.05], [2.04, 10.3, 23.58], [0.78, 13.88, 23.56], [3.01, 8.05, 23.83], [5.45, 11.64, 23.83], [5.62, 8.1, 25.54], [2.7, 11.61, 25.61], [4.78, 10.35, 25.8], [3.62, 13.9, 25.78], [0.72, 11.53, 27.14], [1.7, 7.98, 27.23], [5.52, 13.71, 27.53], [2.39, 10.07, 28.22], [2.29, 4.11, 53.33], [3.54, 2.52, 53.61], [0.62, 3.49, 52.9], [4.74, 2.97, 51.83], [3.33, 4.51, 51.71], [0.42, 3.47, 50.32], [3.51, 2.51, 49.93], [2.19, 4.09, 49.73], [5.22, 3.15, 48.53], [3.92, 4.73, 48.39], [1.33, 3.8, 47.93], [2.83, 4.31, 46.6], [4.17, 2.76, 46.6], [1.33, 3.8, 45.26], [3.91, 4.73, 44.8], [5.23, 3.15, 44.66], [2.17, 4.09, 43.44], [3.49, 2.51, 43.31], [0.41, 3.44, 42.84], [4.57, 2.94, 41.5], [3.23, 4.48, 41.51], [0.41, 3.44, 40.17], [3.49, 2.51, 39.71], [2.17, 4.08, 39.58], [5.22, 3.15, 38.35], [3.92, 4.73, 38.21], [1.33, 3.8, 37.75], [2.83, 4.31, 36.42], [4.17, 2.76, 36.42], [1.33, 3.8, 35.09], [3.91, 4.73, 34.62], [5.23, 3.15, 34.48], [2.18, 4.09, 33.29], [3.48, 2.49, 33.15], [0.39, 3.47, 32.7], [4.61, 2.9, 31.26], [3.28, 4.44, 31.38], [0.47, 3.33, 30.15], [3.43, 2.52, 29.46], [2.07, 4.04, 29.69], [0.87, 7.72, 53.33], [2.13, 6.13, 53.61], [4.86, 7.09, 52.9], [3.33, 6.58, 51.83], [1.92, 8.12, 51.71], [4.67, 7.07, 50.32], [2.1, 6.12, 49.93], [0.77, 7.7, 49.73], [3.81, 6.76, 48.53], [2.5, 8.34, 48.39], [5.57, 7.41, 47.93], [1.41, 7.91, 46.6], [2.76, 6.36, 46.6], [5.57, 7.4, 45.26], [2.5, 8.34, 44.8], [3.81, 6.75, 44.66], [0.76, 7.69, 43.44], [2.07, 6.12, 43.31], [4.66, 7.05, 42.84], [3.15, 6.54, 41.5], [1.81, 8.09, 41.51], [4.66, 7.05, 40.17], [2.07, 6.11, 39.71], [0.76, 7.69, 39.58], [3.81, 6.76, 38.35], [2.5, 8.34, 38.21], [5.57, 7.41, 37.75], [1.41, 7.91, 36.42], [2.76, 6.36, 36.42], [5.57, 7.4, 35.09], [2.5, 8.34, 34.62], [3.81, 6.75, 34.48], [0.81, 7.68, 33.29], [2.12, 6.12, 33.1], [4.72, 7.07, 32.64], [3.34, 6.47, 31.21], [2.01, 8.11, 31.37], [4.81, 6.8, 29.8], [2.09, 6.04, 29.65], [0.87, 7.62, 29.73], [5.12, 11.33, 53.33], [0.71, 9.73, 53.61], [3.45, 10.7, 52.9], [1.91, 10.19, 51.83], [0.5, 11.73, 51.71], [3.26, 10.68, 50.32], [0.68, 9.73, 49.93], [5.02, 11.31, 49.73], [2.39, 10.37, 48.53], [1.09, 11.95, 48.39], [4.16, 11.02, 47.93], [5.66, 11.52, 46.6], [1.34, 9.97, 46.6], [4.16, 11.01, 45.26], [1.08, 11.94, 44.8], [2.4, 10.36, 44.66], [5.0, 11.3, 43.44], [0.66, 9.72, 43.31], [3.24, 10.65, 42.84], [1.74, 10.15, 41.5], [0.4, 11.7, 41.51], [3.24, 10.65, 40.17], [0.66, 9.72, 39.71], [5.01, 11.29, 39.58], [2.39, 10.37, 38.35], [1.09, 11.95, 38.21], [4.16, 11.02, 37.75], [5.66, 11.52, 36.42], [1.34, 9.97, 36.42], [4.16, 11.01, 35.09], [1.08, 11.94, 34.62], [2.4, 10.36, 34.48], [5.03, 11.32, 33.29], [0.7, 9.74, 33.08], [3.26, 10.7, 32.65], [1.86, 10.14, 31.28], [0.38, 11.72, 31.27], [3.3, 10.63, 29.86], [0.57, 9.62, 29.67], [5.08, 11.27, 29.59], [3.7, 0.5, 53.33], [4.96, 13.34, 53.61], [2.03, 14.31, 52.9], [0.5, 13.79, 51.83], [4.75, 0.9, 51.71], [1.84, 14.29, 50.32], [4.93, 13.34, 49.93], [3.6, 0.49, 49.73], [0.98, 13.98, 48.53], [5.33, 1.12, 48.39], [2.74, 0.2, 47.93], [4.24, 0.7, 46.6], [5.59, 13.58, 46.6], [2.74, 0.19, 45.26], [5.33, 1.12, 44.8], [0.98, 13.97, 44.66], [3.59, 0.48, 43.44], [4.9, 13.33, 43.31], [1.83, 14.26, 42.84], [0.32, 13.76, 41.5], [4.64, 0.88, 41.51], [1.82, 14.26, 40.17], [4.9, 13.33, 39.71], [3.59, 0.47, 39.58], [0.98, 13.98, 38.35], [5.33, 1.12, 38.21], [2.74, 0.2, 37.75], [4.24, 0.7, 36.42], [5.59, 13.58, 36.42], [2.74, 0.19, 35.09], [5.33, 1.12, 34.62], [0.98, 13.97, 34.48], [3.58, 0.49, 33.29], [4.9, 13.33, 33.12], [1.78, 14.31, 32.69], [0.34, 13.8, 31.28], [4.57, 0.85, 31.3], [1.88, 14.21, 30.17], [4.83, 13.37, 29.4], [3.46, 0.43, 29.57]], "largest_force_eV_per_A": 0.018}, "notes_on_the_results": {"warnings": ["The comparison with measurements had no search of the whole zone, and took every spin–orbit shift from r²SCAN, so it doesn't test how the edges of ZnAs are found here."]}, "run_times": ["structure search with the learned potential PET-MAD and D3 (256 atoms): 530 s on 16 vCPUs (AMD EPYC).", "r²SCAN+rVV10 potentials and edges of a bulk crystal in our DFT code, 2 runs (16 atoms): 6 to 7 s each on 16 vCPUs (AMD EPYC).", "HSE06 band edges of a bulk crystal in our DFT code, 2 runs (16 atoms): 13 s each on 16 vCPUs (AMD EPYC).", "r²SCAN+rVV10 relaxation of a slab in our DFT code, 3 runs (96 to 256 atoms): 456 to 3,006 s each on 16 vCPUs (Intel Xeon).", "r²SCAN+rVV10 single point of a slab in our DFT code, 3 runs (96 to 256 atoms): 112 to 1,308 s each on 16 vCPUs (AMD EPYC, Intel Xeon).", "HSE06 band edges of ZnAs, at listed points and over the zone, in our DFT code (16 atoms): 15 s on 16 vCPUs (AMD EPYC).", "HSE06 band edges of Ta₃N₅, at listed points and over the zone, in our DFT code (16 atoms): 20 s on 16 vCPUs (AMD EPYC)."]}